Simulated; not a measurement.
{"series": "Thermal ALD from Ni(EtCp)2 and AlH3(N(CH3)3)", "what_changes": "the film or its face", "about": "These values are gathered from the members' own records, and the series may have further members that aren't given here. A pair of members is compared in the methods that have both. The methods disagree on it if two put it in opposite orders, each by more than any stated margin, and it's otherwise too close to tell if one is within that margin. Signs are counted likewise. A percentage is null where the mean size is within the margin. Agreement between methods doesn't show that they're right.", "quantities": [{"quantity": "the lowest temperature at which one dose of the precursor by itself leaves a C atom a nm² in broken ligands, in K", "methods_and_checks": ["Our own mean-field simulations of thermal ALD on one face of the film, every 25 °C from 50 to 650 °C, with rate constants from plane-wave DFT: rev-vdW-DF2's structures and vibrations, and each functional's single points. Doses are 10 Pa of the precursor for 2 s and 100 Pa of each co-reactant for 10 s. optB88-vdW is close kin to rev-vdW-DF2, and RPBE has no dispersion, which can give a molecule a false barrier to landing. The model has only the film's own surface and buries free carbon only where a quantity says so, so it can miss the decomposition that ends a real window. It assumes that by-products never return, so that an uphill cycle can run, that a dose of Si or B limits itself, and that just one layer of a compound film can react in a cycle, and mixes freely. It also assumes that H and a co-reactant's own species don't crowd the precursor's, though in DFT's layers they do. Many windows rest on that, so a note gives rev-vdW-DF2's value with shared crowding where it differs. Each cycle has its own list of steps, whose choice can change a carbon-bearing precursor's growth hundreds of times, and decide whether there is any. A full layer can jam, since a step's products need their whole size in it, which can give a false lack of growth. Growth can be very sensitive to those sizes: making one residue 7% smaller cut one cycle's a hundredfold, and giving fragments that differ only in H their own sizes, in place of one, moved some onsets by over 200 K, in several functionals alike. Growth counts as the film's where it's near its composition, the precursor doesn't go on depositing with its residues, and no one foreign solid stays favoured, with over one atom a nm² of its foreign elements on the face, through all the doses (in unlimited growth, the precursor's) of the last cycle, or of most of the last ones where they swing. One usually is after some dose, so a real film may be impure. Growth doesn't count as self-limited where a longer dose of the precursor, or of a co-reactant with Al or Zn, was found to raise the deposit steeply, to several layers. All four functionals put every checked deposition from a halide, a carbonyl or RuO4 too far uphill, by about half of its enthalpy's mean size, so a lack of growth, or etching, may be false even where they agree. This model missed our pass mark against published processes (70% of each outcome right, and temperatures within 50 K, better than guessing their median and 75% in order). So did an earlier version, whose cases guided its changes. It ran at its own doses, on flat faces, and is fitted to no case, but wasn't built blind to any. Growth counted, self-limited or not, at any temperature that the paper tried, unless one foreign solid stayed favoured. The figures are rev-vdW-DF2's. Its new cases are too few for a pass. Of 6 processes that grew the metal, it grew it in 3, but all of those are just old cases with one more dose. In 6 that grew an oxide or a nitride, it grew no metal, but nothing else either. For 7 precursors, its temperatures of decomposition were a mean 219 K from the published ones (42% of the absolute temperature; +162 K with its sign), or 120 K (23%; +40 K) if their carbon can become graphite, against 85 K for guessing their median. Many of the published ones are only upper bounds, and one is disputed. On the old cases, which are no test of the changes, it grew the metal in 19 of the 24 that did (RPBE in 4, and rev-vdW-DF2 in 2 if every adsorbate crowds every other), and wrongly in 3 of the 11 that didn't. It was off by 78 K (16%; +58 K) in 18 lowest reported temperatures of growth, against 47 K for guessing, and by 267 K (50%; +255 K) in 8 of decomposition, or 126 K (24%; +37 K) with graphite, against 86 K. Temperatures outside 50 to 650 °C count as those ends, and without graphite 9 of the 15 precursors didn't decompose below 650 °C. Most of the processes that grew the metal burn the ligands of Ru, Rh or Ir, and none confirms the model's growth from a chloride, or of a silicide or an aluminide. The model also missed our pass mark on published processes for Co, Cu, Ni, Pt, W and four nitrides, with no silicide or aluminide among them. They were listed beforehand, but the model was then changed after runs on closely related cycles, and a few weren't calculated. In rev-vdW-DF2 it grew the metal in 13 of 15 that did (7 if every adsorbate crowds every other, and 4 in RPBE), though two of those were only a Cu precursor's own decomposition. The count stayed at 13 until more of nitrogen's steps were added, which made it 14, but that came after these results had been seen, so the gain is no test. It grew the metal in just 2 of 12 more that had been set aside as poorer tests. It grew a conducting nitride in 2 of 10 that did, and only from 450 °C. Of 28 that gave an oxide, another nitride or nothing, it wrongly grew the conductor in 11 (4 with that crowding), and nothing in 14. With O₂ or O₃ as the only co-reactant, all 12 processes of Co, Cu, Ni and W really gave oxides, but it gave the metal in 7. It was off by a mean 122 K (23% of the absolute temperature; +89 K with its sign) in 11 lowest reported temperatures of growth, most of all on the nitrides, against 79 K for guessing their median. In 11 temperatures of decomposition, many only bounds and none on Cu or Ni, it was off by 264 K (51%; +264 K), or 135 K (26%; +84 K) with graphite, against 66 K. Those figures count as 650 °C the 2 that didn't grow below that, and the 7 that didn't decompose (1 with graphite)."], "members": [{"member": "NiAl(100)", "note": "Perhaps lower in rev-vdW-DF2, r²SCAN+rVV10, optB88-vdW and RPBE. The precursor's carbon has no sink in the model's main runs, so any that stays shuts the face, and limits the growth by assumption. A lack of deposition by the precursor alone, or a window's upper end, is therefore no sign that it's stable. In the other limit, if its carbon can also become graphite with no barrier, which may be too easy, the precursor alone first goes on depositing at 400 °C in rev-vdW-DF2. Only bare C atoms and chains become graphite, so any other fragments can jam the face, and delay that by over 100 K.", "rev-vdW-DF2": 323.0, "r²SCAN+rVV10": 323.0, "optB88-vdW": 323.0, "RPBE": 323.0}, {"member": "NiAl(110)", "note": "None up to 923 K in rev-vdW-DF2 and RPBE. Perhaps lower in r²SCAN+rVV10. Any metal from the precursor by itself grows at this compound face's rates, though it would soon cover the face, so such growth may be false. The precursor's carbon has no sink in the model's main runs, so any that stays shuts the face, and limits the growth by assumption. A lack of deposition by the precursor alone, or a window's upper end, is therefore no sign that it's stable. In the other limit, if its carbon can also become graphite with no barrier, which may be too easy, the precursor alone first goes on depositing at 225 °C in rev-vdW-DF2. Only bare C atoms and chains become graphite, so any other fragments can jam the face, and delay that by over 100 K.", "r²SCAN+rVV10": 323.0, "optB88-vdW": 498.0}, {"member": "Ni₂Al₃(10-11)", "note": "None up to 923 K in RPBE. Perhaps lower in rev-vdW-DF2 and optB88-vdW. The precursor's carbon has no sink in the model's main runs, so any that stays shuts the face, and limits the growth by assumption. A lack of deposition by the precursor alone, or a window's upper end, is therefore no sign that it's stable. In the other limit, if its carbon can also become graphite with no barrier, which may be too easy, the precursor alone first goes on depositing at 400 °C in rev-vdW-DF2. Only bare C atoms and chains become graphite, so any other fragments can jam the face, and delay that by over 100 K.", "rev-vdW-DF2": 323.0, "r²SCAN+rVV10": 348.0, "optB88-vdW": 323.0}], "agreement": {"margin": 25.0, "all methods but RPBE": {"on_each_member's_sign": {"agree": 3, "disagree": 0}, "on_each_pair's_order": {"agree": 0, "disagree": 0, "too_close_to_tell": 3}}, "all methods": {"on_each_member's_sign": {"agree": 3, "disagree": 0}, "on_each_pair's_order": {"agree": 0, "disagree": 0, "too_close_to_tell": 3}}, "optB88-vdW against r²SCAN+rVV10": {"on_each_member's_sign": {"agree": 3, "disagree": 0}, "on_each_pair's_order": {"agree": 0, "disagree": 0, "too_close_to_tell": 3}, "mean_difference": 50.0, "mean_absolute_difference_as_percent_of_the_mean_size": 20.1, "mean_absolute_difference_in_changes_between_members_as_percent_of_their_mean_size": null}, "rev-vdW-DF2 against r²SCAN+rVV10": {"on_each_member's_sign": {"agree": 2, "disagree": 0}, "on_each_pair's_order": {"agree": 0, "disagree": 0, "too_close_to_tell": 1}, "mean_difference": -12.5, "mean_absolute_difference_as_percent_of_the_mean_size": 3.7, "mean_absolute_difference_in_changes_between_members_as_percent_of_their_mean_size": null}}}, {"quantity": "the lowest temperature at which the precursor by itself goes on depositing if its carbon can also become graphite with no barrier, in K", "methods_and_checks": ["Our own mean-field simulations of thermal ALD on one face of the film, every 25 °C from 50 to 650 °C, with rate constants from plane-wave DFT: rev-vdW-DF2's structures and vibrations, and each functional's single points. Doses are 10 Pa of the precursor for 2 s and 100 Pa of each co-reactant for 10 s. optB88-vdW is close kin to rev-vdW-DF2, and RPBE has no dispersion, which can give a molecule a false barrier to landing. The model has only the film's own surface and buries free carbon only where a quantity says so, so it can miss the decomposition that ends a real window. It assumes that by-products never return, so that an uphill cycle can run, that a dose of Si or B limits itself, and that just one layer of a compound film can react in a cycle, and mixes freely. It also assumes that H and a co-reactant's own species don't crowd the precursor's, though in DFT's layers they do. Many windows rest on that, so a note gives rev-vdW-DF2's value with shared crowding where it differs. Each cycle has its own list of steps, whose choice can change a carbon-bearing precursor's growth hundreds of times, and decide whether there is any. A full layer can jam, since a step's products need their whole size in it, which can give a false lack of growth. Growth can be very sensitive to those sizes: making one residue 7% smaller cut one cycle's a hundredfold, and giving fragments that differ only in H their own sizes, in place of one, moved some onsets by over 200 K, in several functionals alike. Growth counts as the film's where it's near its composition, the precursor doesn't go on depositing with its residues, and no one foreign solid stays favoured, with over one atom a nm² of its foreign elements on the face, through all the doses (in unlimited growth, the precursor's) of the last cycle, or of most of the last ones where they swing. One usually is after some dose, so a real film may be impure. Growth doesn't count as self-limited where a longer dose of the precursor, or of a co-reactant with Al or Zn, was found to raise the deposit steeply, to several layers. All four functionals put every checked deposition from a halide, a carbonyl or RuO4 too far uphill, by about half of its enthalpy's mean size, so a lack of growth, or etching, may be false even where they agree. This model missed our pass mark against published processes (70% of each outcome right, and temperatures within 50 K, better than guessing their median and 75% in order). So did an earlier version, whose cases guided its changes. It ran at its own doses, on flat faces, and is fitted to no case, but wasn't built blind to any. Growth counted, self-limited or not, at any temperature that the paper tried, unless one foreign solid stayed favoured. The figures are rev-vdW-DF2's. Its new cases are too few for a pass. Of 6 processes that grew the metal, it grew it in 3, but all of those are just old cases with one more dose. In 6 that grew an oxide or a nitride, it grew no metal, but nothing else either. For 7 precursors, its temperatures of decomposition were a mean 219 K from the published ones (42% of the absolute temperature; +162 K with its sign), or 120 K (23%; +40 K) if their carbon can become graphite, against 85 K for guessing their median. Many of the published ones are only upper bounds, and one is disputed. On the old cases, which are no test of the changes, it grew the metal in 19 of the 24 that did (RPBE in 4, and rev-vdW-DF2 in 2 if every adsorbate crowds every other), and wrongly in 3 of the 11 that didn't. It was off by 78 K (16%; +58 K) in 18 lowest reported temperatures of growth, against 47 K for guessing, and by 267 K (50%; +255 K) in 8 of decomposition, or 126 K (24%; +37 K) with graphite, against 86 K. Temperatures outside 50 to 650 °C count as those ends, and without graphite 9 of the 15 precursors didn't decompose below 650 °C. Most of the processes that grew the metal burn the ligands of Ru, Rh or Ir, and none confirms the model's growth from a chloride, or of a silicide or an aluminide. The model also missed our pass mark on published processes for Co, Cu, Ni, Pt, W and four nitrides, with no silicide or aluminide among them. They were listed beforehand, but the model was then changed after runs on closely related cycles, and a few weren't calculated. In rev-vdW-DF2 it grew the metal in 13 of 15 that did (7 if every adsorbate crowds every other, and 4 in RPBE), though two of those were only a Cu precursor's own decomposition. The count stayed at 13 until more of nitrogen's steps were added, which made it 14, but that came after these results had been seen, so the gain is no test. It grew the metal in just 2 of 12 more that had been set aside as poorer tests. It grew a conducting nitride in 2 of 10 that did, and only from 450 °C. Of 28 that gave an oxide, another nitride or nothing, it wrongly grew the conductor in 11 (4 with that crowding), and nothing in 14. With O₂ or O₃ as the only co-reactant, all 12 processes of Co, Cu, Ni and W really gave oxides, but it gave the metal in 7. It was off by a mean 122 K (23% of the absolute temperature; +89 K with its sign) in 11 lowest reported temperatures of growth, most of all on the nitrides, against 79 K for guessing their median. In 11 temperatures of decomposition, many only bounds and none on Cu or Ni, it was off by 264 K (51%; +264 K), or 135 K (26%; +84 K) with graphite, against 66 K. Those figures count as 650 °C the 2 that didn't grow below that, and the 7 that didn't decompose (1 with graphite)."], "members": [{"member": "NiAl(100)", "note": "No temperature can be given in RPBE. With shared crowding, none. The precursor's carbon has no sink in the model's main runs, so any that stays shuts the face, and limits the growth by assumption. A lack of deposition by the precursor alone, or a window's upper end, is therefore no sign that it's stable. In the other limit, if its carbon can also become graphite with no barrier, which may be too easy, the precursor alone first goes on depositing at 400 °C in rev-vdW-DF2. Only bare C atoms and chains become graphite, so any other fragments can jam the face, and delay that by over 100 K.", "rev-vdW-DF2": 673.0, "r²SCAN+rVV10": 723.0, "optB88-vdW": 673.0}, {"member": "NiAl(110)", "note": "No temperature can be given in RPBE. Any metal from the precursor by itself grows at this compound face's rates, though it would soon cover the face, so such growth may be false. The precursor's carbon has no sink in the model's main runs, so any that stays shuts the face, and limits the growth by assumption. A lack of deposition by the precursor alone, or a window's upper end, is therefore no sign that it's stable. In the other limit, if its carbon can also become graphite with no barrier, which may be too easy, the precursor alone first goes on depositing at 225 °C in rev-vdW-DF2. Only bare C atoms and chains become graphite, so any other fragments can jam the face, and delay that by over 100 K.", "rev-vdW-DF2": 498.0, "r²SCAN+rVV10": 623.0, "optB88-vdW": 523.0}, {"member": "Ni₂Al₃(10-11)", "note": "No temperature can be given in RPBE. With shared crowding, none. The precursor's carbon has no sink in the model's main runs, so any that stays shuts the face, and limits the growth by assumption. A lack of deposition by the precursor alone, or a window's upper end, is therefore no sign that it's stable. In the other limit, if its carbon can also become graphite with no barrier, which may be too easy, the precursor alone first goes on depositing at 400 °C in rev-vdW-DF2. Only bare C atoms and chains become graphite, so any other fragments can jam the face, and delay that by over 100 K.", "rev-vdW-DF2": 673.0, "r²SCAN+rVV10": 723.0, "optB88-vdW": 673.0}], "agreement": {"margin": 25.0, "all methods": {"on_each_member's_sign": {"agree": 3, "disagree": 0}, "on_each_pair's_order": {"agree": 2, "disagree": 0, "too_close_to_tell": 1}}, "r²SCAN+rVV10 against rev-vdW-DF2": {"on_each_member's_sign": {"agree": 3, "disagree": 0}, "on_each_pair's_order": {"agree": 2, "disagree": 0, "too_close_to_tell": 1}, "mean_difference": 75.0, "mean_absolute_difference_as_percent_of_the_mean_size": 12.2, "mean_absolute_difference_in_changes_between_members_as_percent_of_their_mean_size": 42.9}, "optB88-vdW against rev-vdW-DF2": {"on_each_member's_sign": {"agree": 3, "disagree": 0}, "on_each_pair's_order": {"agree": 2, "disagree": 0, "too_close_to_tell": 1}, "mean_difference": 8.33, "mean_absolute_difference_as_percent_of_the_mean_size": 1.4, "mean_absolute_difference_in_changes_between_members_as_percent_of_their_mean_size": 14.3}}}, {"quantity": "the width of the film's window of self-limited growth up to 400 °C, in K (25 for each temperature in it)", "methods_and_checks": ["Our own mean-field simulations of thermal ALD on one face of the film, every 25 °C from 50 to 650 °C, with rate constants from plane-wave DFT: rev-vdW-DF2's structures and vibrations, and each functional's single points. Doses are 10 Pa of the precursor for 2 s and 100 Pa of each co-reactant for 10 s. optB88-vdW is close kin to rev-vdW-DF2, and RPBE has no dispersion, which can give a molecule a false barrier to landing. The model has only the film's own surface and buries free carbon only where a quantity says so, so it can miss the decomposition that ends a real window. It assumes that by-products never return, so that an uphill cycle can run, that a dose of Si or B limits itself, and that just one layer of a compound film can react in a cycle, and mixes freely. It also assumes that H and a co-reactant's own species don't crowd the precursor's, though in DFT's layers they do. Many windows rest on that, so a note gives rev-vdW-DF2's value with shared crowding where it differs. Each cycle has its own list of steps, whose choice can change a carbon-bearing precursor's growth hundreds of times, and decide whether there is any. A full layer can jam, since a step's products need their whole size in it, which can give a false lack of growth. Growth can be very sensitive to those sizes: making one residue 7% smaller cut one cycle's a hundredfold, and giving fragments that differ only in H their own sizes, in place of one, moved some onsets by over 200 K, in several functionals alike. Growth counts as the film's where it's near its composition, the precursor doesn't go on depositing with its residues, and no one foreign solid stays favoured, with over one atom a nm² of its foreign elements on the face, through all the doses (in unlimited growth, the precursor's) of the last cycle, or of most of the last ones where they swing. One usually is after some dose, so a real film may be impure. Growth doesn't count as self-limited where a longer dose of the precursor, or of a co-reactant with Al or Zn, was found to raise the deposit steeply, to several layers. All four functionals put every checked deposition from a halide, a carbonyl or RuO4 too far uphill, by about half of its enthalpy's mean size, so a lack of growth, or etching, may be false even where they agree. This model missed our pass mark against published processes (70% of each outcome right, and temperatures within 50 K, better than guessing their median and 75% in order). So did an earlier version, whose cases guided its changes. It ran at its own doses, on flat faces, and is fitted to no case, but wasn't built blind to any. Growth counted, self-limited or not, at any temperature that the paper tried, unless one foreign solid stayed favoured. The figures are rev-vdW-DF2's. Its new cases are too few for a pass. Of 6 processes that grew the metal, it grew it in 3, but all of those are just old cases with one more dose. In 6 that grew an oxide or a nitride, it grew no metal, but nothing else either. For 7 precursors, its temperatures of decomposition were a mean 219 K from the published ones (42% of the absolute temperature; +162 K with its sign), or 120 K (23%; +40 K) if their carbon can become graphite, against 85 K for guessing their median. Many of the published ones are only upper bounds, and one is disputed. On the old cases, which are no test of the changes, it grew the metal in 19 of the 24 that did (RPBE in 4, and rev-vdW-DF2 in 2 if every adsorbate crowds every other), and wrongly in 3 of the 11 that didn't. It was off by 78 K (16%; +58 K) in 18 lowest reported temperatures of growth, against 47 K for guessing, and by 267 K (50%; +255 K) in 8 of decomposition, or 126 K (24%; +37 K) with graphite, against 86 K. Temperatures outside 50 to 650 °C count as those ends, and without graphite 9 of the 15 precursors didn't decompose below 650 °C. Most of the processes that grew the metal burn the ligands of Ru, Rh or Ir, and none confirms the model's growth from a chloride, or of a silicide or an aluminide. The model also missed our pass mark on published processes for Co, Cu, Ni, Pt, W and four nitrides, with no silicide or aluminide among them. They were listed beforehand, but the model was then changed after runs on closely related cycles, and a few weren't calculated. In rev-vdW-DF2 it grew the metal in 13 of 15 that did (7 if every adsorbate crowds every other, and 4 in RPBE), though two of those were only a Cu precursor's own decomposition. The count stayed at 13 until more of nitrogen's steps were added, which made it 14, but that came after these results had been seen, so the gain is no test. It grew the metal in just 2 of 12 more that had been set aside as poorer tests. It grew a conducting nitride in 2 of 10 that did, and only from 450 °C. Of 28 that gave an oxide, another nitride or nothing, it wrongly grew the conductor in 11 (4 with that crowding), and nothing in 14. With O₂ or O₃ as the only co-reactant, all 12 processes of Co, Cu, Ni and W really gave oxides, but it gave the metal in 7. It was off by a mean 122 K (23% of the absolute temperature; +89 K with its sign) in 11 lowest reported temperatures of growth, most of all on the nitrides, against 79 K for guessing their median. In 11 temperatures of decomposition, many only bounds and none on Cu or Ni, it was off by 264 K (51%; +264 K), or 135 K (26%; +84 K) with graphite, against 66 K. Those figures count as 650 °C the 2 that didn't grow below that, and the 7 that didn't decompose (1 with graphite)."], "members": [{"member": "NiAl(100)", "note": "The precursor's carbon has no sink in the model's main runs, so any that stays shuts the face, and limits the growth by assumption. A lack of deposition by the precursor alone, or a window's upper end, is therefore no sign that it's stable. In the other limit, if its carbon can also become graphite with no barrier, which may be too easy, the precursor alone first goes on depositing at 400 °C in rev-vdW-DF2. Only bare C atoms and chains become graphite, so any other fragments can jam the face, and delay that by over 100 K.", "rev-vdW-DF2": 0.0, "r²SCAN+rVV10": 0.0, "optB88-vdW": 0.0, "RPBE": 0.0}, {"member": "NiAl(110)", "note": "Any metal from the precursor by itself grows at this compound face's rates, though it would soon cover the face, so such growth may be false. The precursor's carbon has no sink in the model's main runs, so any that stays shuts the face, and limits the growth by assumption. A lack of deposition by the precursor alone, or a window's upper end, is therefore no sign that it's stable. In the other limit, if its carbon can also become graphite with no barrier, which may be too easy, the precursor alone first goes on depositing at 225 °C in rev-vdW-DF2. Only bare C atoms and chains become graphite, so any other fragments can jam the face, and delay that by over 100 K. In rev-vdW-DF2 at 300 to 400 °C a dose converts or removes nearly all of the main solid in the one layer within reach, so with a deeper reach it might go on.", "rev-vdW-DF2": 0.0, "r²SCAN+rVV10": 0.0, "optB88-vdW": 0.0, "RPBE": 0.0}, {"member": "Ni₂Al₃(10-11)", "note": "The precursor's carbon has no sink in the model's main runs, so any that stays shuts the face, and limits the growth by assumption. A lack of deposition by the precursor alone, or a window's upper end, is therefore no sign that it's stable. In the other limit, if its carbon can also become graphite with no barrier, which may be too easy, the precursor alone first goes on depositing at 400 °C in rev-vdW-DF2. Only bare C atoms and chains become graphite, so any other fragments can jam the face, and delay that by over 100 K.", "rev-vdW-DF2": 0.0, "r²SCAN+rVV10": 0.0, "optB88-vdW": 0.0, "RPBE": 0.0}], "agreement": {"margin": 25.0, "all methods but RPBE": {"on_each_member's_sign": {"agree": 0, "disagree": 0, "too_close_to_tell": 3}, "on_each_pair's_order": {"agree": 0, "disagree": 0, "too_close_to_tell": 3}}, "all methods": {"on_each_member's_sign": {"agree": 0, "disagree": 0, "too_close_to_tell": 3}, "on_each_pair's_order": {"agree": 0, "disagree": 0, "too_close_to_tell": 3}}, "r²SCAN+rVV10 against rev-vdW-DF2": {"on_each_member's_sign": {"agree": 0, "disagree": 0, "too_close_to_tell": 3}, "on_each_pair's_order": {"agree": 0, "disagree": 0, "too_close_to_tell": 3}, "mean_difference": 0.0, "mean_absolute_difference_as_percent_of_the_mean_size": null, "mean_absolute_difference_in_changes_between_members_as_percent_of_their_mean_size": null}, "optB88-vdW against rev-vdW-DF2": {"on_each_member's_sign": {"agree": 0, "disagree": 0, "too_close_to_tell": 3}, "on_each_pair's_order": {"agree": 0, "disagree": 0, "too_close_to_tell": 3}, "mean_difference": 0.0, "mean_absolute_difference_as_percent_of_the_mean_size": null, "mean_absolute_difference_in_changes_between_members_as_percent_of_their_mean_size": null}, "RPBE against rev-vdW-DF2": {"on_each_member's_sign": {"agree": 0, "disagree": 0, "too_close_to_tell": 3}, "on_each_pair's_order": {"agree": 0, "disagree": 0, "too_close_to_tell": 3}, "mean_difference": 0.0, "mean_absolute_difference_as_percent_of_the_mean_size": null, "mean_absolute_difference_in_changes_between_members_as_percent_of_their_mean_size": null}}}]}